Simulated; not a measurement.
{"formula": "Fr3RbHg2F9", "space_group": "P-3m1", "property": "magnetocrystalline anisotropy and orbital moments", "method": {"name": "r²SCAN with spin–orbit coupling, by second variation with a local stand-in for r²SCAN's exchange–correlation kernel in the spins' response", "program": "dft", "known_error": "On 20 ferromagnetic metals in our tests, given their measured structures and orders, it had the measured easy direction for 15 and the anisotropy constant within a factor of two for 10, but another order can reverse its sign."}, "notes": ["These values belong to the calculated collinear order, which may well not be the real one, and another order would have others.", "The finest k-mesh has 1,152 points, with 175 empty bands and a smearing of 0.1 eV.", "An element's sites are numbered as they come in the structure.", "The remaining notes are on the crystal's structure and ground state.", "Nearly all the compounds of Fr from which the hull is built are copies of like elements' compounds, so a missing competing phase is likelier than usual.", "Without a U, r²SCAN can turn an insulating oxide or halide with moments into a metal.", "r²SCAN can give a metal moments that are too large, or that the real one lacks, and can choose the wrong order."], "caution": "The crystal's structure or ground state is in some doubt; see the notes after the results.", "structure": {"cell": {"a": 6.67, "c": 8.252}, "sites": [["Fr", "1a", 0, 0, 0], ["Fr", "2d", "1/3", "2/3", 0.3413], ["Rb", "1b", 0, 0, 0.5], ["Hg", "2d", "1/3", "2/3", 0.8513], ["F", "3e", 0.5, 0, 0], ["F", "6i", 0.1791, 0.8209, 0.6972]], "relaxed_in": "r²SCAN", "starting_structure": "a guess, made by putting other elements into another crystal's structure, with its cell estimated from like compounds, by learned potentials and a fit to DFT's volumes"}, "values": {"anisotropy_constant_MJ_per_m3": null}, "ground_state": {"method": "r²SCAN", "program": "dft", "energy_above_hull_meV_per_atom": 9, "magnetic_order": "ferromagnetic", "kind_of_order_is_decided_in_this_method": false}, "notes_on_the_results": {"notes": ["None of the figures below is given as a value, since it is an oxide or a halide that comes out as a metal, which is often false and then spoils the anisotropy.", "Spin–orbit coupling is added to the collinear state by second variation. In r²SCAN the spin moments within atomic spheres are Hg 0.16, F1 0.10, F2 0.07 μB.", "The easy axis comes out as c. Spins at right angles to it, along a, cost 0.0294 meV per magnetic atom more, so K = 0.0296 MJ/m³, to within about 0.0250 from the k-points and their smearing.", "Orbital moments within atomic spheres, in second variation, with the spins along c and then along a, and positive where parallel to the atom's spin: Hg 0.074 and 0.071; F1 −0.007 and −0.007; F2 −0.004 and −0.004 μB.", "The remaining notes are on the crystal's structure and ground state.", "The magnetic order is undecided, since the lowest states are too close to rank with confidence.", "The Hg ions lie on a symmetry axis and, by a rough count from the net moment, may have their d level partly filled, and no run started from a Jahn–Teller distortion that alternates from ion to ion. So r²SCAN could have missed a gap that needs such a distortion, or an order of the orbitals or charges.", "The ground state's Fermi level lies about 0.2 eV below a gap of about 2.6 eV, with 1 hole between them for every 15 atoms."]}, "run_times": {"this_property": ["r²SCAN single point with force-theorem magnetic anisotropy, 2 runs (15 atoms, 144 k-points, spin-polarised): 67 s and 3.4 min (1,152-point k-mesh for the non-self-consistent bands) on 16 vCPUs (Intel Xeon).", "pymatgen, Ewald sums of magnetic dipoles: 1 s on 4 vCPUs (AMD EPYC).", "Together these used 72 vCPU-minutes."]}}